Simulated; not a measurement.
{"material": "P-62m SrP(10-10) on F-43m BAs(110)", "family": "junctions of semiconductors and insulators", "design": {"substrate": "BAs", "film": "SrP", "fit": 1}, "method": "One abrupt interface between two stoichiometric slabs in vacuum, at 0 K, with the film strained to the substrate. Indices are on the axes of each space group's standard setting. Each crystal was relaxed beforehand in r²SCAN+rVV10 in VASP. The learned potential PET-MAD ranked its faces and endings, and with D3 chose the arrangement, and but for magnetic metals and some other magnets set the film's thinning and inner displacements and each slab's far face, which DFT holds as they are. r²SCAN+rVV10 in our DFT code (PAW, 480 eV, dipole correction) relaxed up to 6 Å on each side of the interface, and the same atoms of each slab alone, for up to three pairs of endings. The values are those of the pair with the highest work of separation less the cost of its two cuts, which is the potential's less what the bare slabs gain in DFT. Band edges are those of the unstrained bulk crystals in HSE06, plus any spin–orbit shift from r²SCAN in VASP, lined up by the atoms' potentials in each slab's middle, and followed to the interface along any field there.", "check_against_measurements": {"summary": "The valence offsets were compared with published measurements on 103 pairs, whatever face was measured, and the conduction offsets on 40, many of them derived from measured gaps. They were 0.91 and 0.93 eV off (root mean square). Half of the valence offsets were within 0.38 eV, but 19 missed by over 1 eV, and the worst by 3.9 eV. Sorted afterwards, those with a face that is said to be made neutral by a partly filled plane, or with a warning of a field, did no better than predicting no change, and those with a gap of over 6 eV were about 1.2 eV off. The work and the dipole are unchecked. About a fifth of the library was added after this comparison: most of its magnets, ordered alloys and semimetals, every crystal of over 24 atoms, and those with Pr, Nd or a noble gas.", "properties": {"valence offset": {"bar": "missed, with a mean error in a change of 0.92 eV, against a bar of 0.35 and 1.76 for predicting no change", "least_change_taken_as_resolved": "0.95 eV"}, "conduction offset": {"bar": "missed, with a mean error in a change of 0.70 eV, against a bar of 0.35 and 1.42 for predicting no change", "least_change_taken_as_resolved": "0.95 eV"}}}, "known_limit": "Our DFT code often warns that a k-mesh, which is shifted off Γ, lacks the crystal's symmetry. For 107 bulk crystals with that warning, the HSE06 gaps were within 0.1 eV of VASP's. Its effect on the slabs is untested.", "warnings": ["Nothing tests how far the two crystals would react in time, or whether this interface could be grown. Other faces, endings or oxygen contents can give very different values."], "caution": "Some of these results are doubtful; see the notes after them.", "substrate": {"formula": "BAs", "space_group": "F-43m", "lattice_lengths_A": [4.78, 4.78, 4.78], "face": "(110)", "cells_in_the_ending": 1, "outer_planes_before_relaxing": "BAs, BAs at 1.7 Å", "on_the_relaxed_bare_face": "each element's outermost atom lies at a depth of 0.0 Å for As and 0.5 Å for B", "hse06_gap_eV": 1.75, "r2scan_rvv10_gap_without_spin_orbit_coupling_eV": 1.34, "spin_orbit_coupling_included": true, "bare_ionisation_energy_eV": 5.45, "bare_electron_affinity_eV": 3.69}, "film": {"formula": "SrP", "space_group": "P-62m", "lattice_lengths_A": [8.055, 8.055, 6.027], "face": "(10-10)", "cells_in_the_ending": 1, "outer_planes_before_relaxing": "SrP₂, Sr at 0.4 Å, Sr₂P₂ at 2.5 Å", "on_the_relaxed_bare_face": "each element's outermost atom lies at a depth of 0.0 Å for Sr and 0.2 Å for P", "note": "The lattice lengths are the unstrained crystal's, and the bare levels the strained film's.", "hse06_gap_eV": 1.14, "r2scan_rvv10_gap_without_spin_orbit_coupling_eV": 0.73, "spin_orbit_coupling_included": true, "bare_ionisation_energy_eV": 3.28, "bare_electron_affinity_eV": 2.14}, "fit": "1 cell of SrP(10-10) on 3 of BAs(110), with [0001] along [1-1-2], in 48.5 Å² and 132 atoms; the film is strained by +2.8% and −2.9% in the plane and +0.0% along its normal", "values": {"valence_offset_eV": -0.29, "conduction_offset_eV": -0.91, "work_of_separation_J_per_m2": 1.46, "shortest_distance_across_A": 2.04, "interface_dipole_eV": -2.46, "alignment": "staggered (type II), with the lower conduction edge in SrP and the higher valence edge in BAs"}, "standard_errors": {}, "definitions": {"valence_offset_eV": "The film's valence edge less the substrate's.", "conduction_offset_eV": "The film's conduction edge less the substrate's.", "work_of_separation_J_per_m2": "The energy to part the interface into two relaxed slabs, with the film still strained.", "shortest_distance_across_A": "The shortest distance between an atom of the substrate and one of the film.", "interface_dipole_eV": "How far joining raises the film's levels against the substrate's, from where a common vacuum level puts them."}, "search": ["the learned potential PET-MAD, with D3's dispersion, relaxed 32 placings, and has a work of separation of 1.59 J/m² for this one", "BAs ends, before relaxing and in one cell of its face, in BAs, BAs at 1.7 Å", "SrP ends, before relaxing and in one cell of its face, in SrP₂, Sr at 0.4 Å, Sr₂P₂ at 2.5 Å"], "other_endings": [], "bonding": "shortest distance across 2.04 Å (P–B, the film's atom first); contacts within 1.17 times their covalent radii and 0.7 Å of both atoms' shortest: P–B 2.1 per nm² at 2.04 Å, P–As 2.1 per nm² at 2.33 Å, Sr–B 4.1 per nm² at 2.68–2.76 Å, Sr–As 6.2 per nm² at 3.18–3.21 Å", "structure": {"cell_A": [[3.38, 4.78, 0.0], [-6.761, 4.78, 0.0], [0.0, 0.0, 64.0]], "symbols": "B As B As B As B As B As B As B As B As B As B As B As B As B As B As B As B As B As B As B As B As B As B As B As B As B As B As B As B As B As B As B As B As B As B As B As B As B As B As B As B As B As B As Sr P P Sr Sr Sr P P Sr P P Sr Sr P P Sr Sr Sr P P Sr P P Sr Sr P P Sr Sr Sr P P Sr P P Sr Sr P P Sr Sr Sr P P Sr P P Sr", "substrate_atoms": 84, "positions_from_the_learned_potential_A": [[-1.69, 6.9, 7.65], [-3.38, 5.9, 7.13], [-3.38, 9.56, 8.95], [-5.07, 3.61, 8.97], [-1.69, 7.16, 10.67], [-3.38, 5.97, 10.66], [-3.38, 4.78, 12.35], [-1.69, 8.37, 12.35], [-1.69, 7.17, 14.04], [-3.38, 5.98, 14.04], [-3.38, 4.78, 15.73], [-5.07, 3.59, 15.73], [-1.69, 7.17, 17.42], [-3.38, 5.98, 17.42], [-3.38, 9.56, 19.11], [-5.07, 3.59, 19.11], [-1.69, 7.17, 20.8], [-3.38, 5.98, 20.8], [-3.38, 4.78, 22.49], [-5.07, 3.59, 22.49], [-1.69, 7.17, 24.18], [-3.38, 5.98, 24.18], [-3.38, 4.79, 25.89], [-5.07, 3.59, 25.87], [-1.69, 7.16, 27.56], [-3.36, 5.97, 27.63], [-3.29, 4.82, 29.38], [-5.07, 3.67, 29.21], [-5.07, 6.9, 7.65], [-0.0, 1.12, 7.13], [-0.0, 4.78, 8.95], [1.69, 3.61, 8.97], [-5.07, 7.16, 10.67], [0.0, 1.19, 10.66], [0.0, 0.0, 12.35], [1.69, 3.59, 12.35], [1.69, 2.39, 14.04], [0.0, 1.2, 14.04], [0.0, 0.0, 15.73], [1.69, 3.59, 15.73], [-5.07, 7.17, 17.42], [0.0, 1.2, 17.42], [-0.0, 4.78, 19.11], [1.69, 3.59, 19.11], [1.69, 2.39, 20.8], [0.0, 1.2, 20.8], [0.0, 0.0, 22.49], [1.69, 3.59, 22.49], [-5.07, 7.17, 24.18], [-0.0, 1.2, 24.18], [-3.38, 9.54, 25.82], [1.69, 3.58, 25.87], [-5.06, 7.13, 27.55], [-0.02, 1.21, 27.5], [-3.44, 9.39, 28.91], [1.67, 3.56, 29.35], [-1.69, 2.12, 7.65], [-0.0, 5.9, 7.13], [-3.38, 4.78, 8.95], [-1.69, 3.61, 8.97], [-1.69, 2.38, 10.67], [0.0, 5.97, 10.66], [0.0, 4.78, 12.35], [-1.69, 3.59, 12.35], [-1.69, 2.39, 14.04], [0.0, 5.98, 14.04], [0.0, 4.78, 15.73], [-1.69, 3.59, 15.73], [-1.69, 2.39, 17.42], [0.0, 5.98, 17.42], [-3.38, 4.78, 19.11], [-1.69, 3.59, 19.11], [-1.69, 2.39, 20.8], [0.0, 5.98, 20.8], [0.0, 4.78, 22.49], [-1.69, 3.59, 22.49], [-1.69, 2.39, 24.18], [-0.0, 5.98, 24.18], [-0.01, 4.76, 25.83], [-1.7, 3.59, 25.86], [-1.7, 2.38, 27.53], [-0.01, 5.99, 27.53], [-0.02, 4.51, 28.82], [-1.68, 3.45, 29.33], [-2.69, 3.29, 56.87], [0.22, 3.46, 56.66], [1.49, 5.28, 56.67], [-3.71, 7.6, 56.64], [-0.46, 5.3, 54.4], [0.15, 1.29, 54.48], [-3.56, 5.29, 54.58], [-4.86, 3.44, 54.58], [-3.56, 7.5, 52.33], [0.23, 3.41, 52.15], [1.52, 5.31, 52.15], [-2.99, 3.51, 51.98], [0.39, 1.12, 49.99], [-3.15, 5.8, 49.83], [-1.86, 7.71, 49.83], [-0.18, 5.11, 49.65], [-3.82, 7.65, 47.5], [-3.23, 3.65, 47.5], [-0.2, 2.91, 47.5], [-1.45, 1.03, 47.5], [-0.18, 5.11, 45.35], [-3.15, 5.8, 45.17], [-1.86, 7.7, 45.18], [0.39, 1.12, 45.01], [-2.99, 3.51, 43.02], [0.23, 3.41, 42.85], [1.52, 5.32, 42.85], [-3.56, 7.5, 42.68], [-0.44, 5.26, 40.53], [0.15, 1.26, 40.53], [-3.58, 5.3, 40.53], [-4.83, 3.42, 40.53], [-3.56, 7.5, 38.38], [0.23, 3.41, 38.2], [1.52, 5.31, 38.2], [-2.99, 3.51, 38.03], [0.39, 1.12, 36.04], [-3.15, 5.8, 35.88], [-1.86, 7.71, 35.88], [-0.2, 5.13, 35.76], [-3.86, 7.68, 33.59], [-3.19, 3.64, 33.58], [-0.17, 2.93, 33.65], [-1.46, 1.06, 33.6], [-0.13, 5.12, 31.52], [-3.23, 5.68, 31.22], [-1.89, 7.48, 31.31], [0.43, 1.27, 31.2]], "relaxed_positions_A": [[-1.69, 6.9, 7.65], [-3.38, 5.9, 7.13], [-3.38, 9.56, 8.95], [-5.07, 3.61, 8.97], [-1.69, 7.16, 10.67], [-3.38, 5.97, 10.66], [-3.38, 4.78, 12.35], [-1.69, 8.37, 12.35], [-1.69, 7.17, 14.04], [-3.38, 5.98, 14.04], [-3.38, 4.78, 15.73], [-5.07, 3.59, 15.73], [-1.69, 7.17, 17.42], [-3.38, 5.98, 17.42], [-3.38, 9.56, 19.11], [-5.07, 3.59, 19.11], [-1.69, 7.17, 20.8], [-3.38, 5.98, 20.8], [-3.38, 4.78, 22.49], [-5.07, 3.59, 22.49], [-1.69, 7.17, 24.18], [-3.38, 5.98, 24.18], [-3.38, 4.79, 25.9], [-5.07, 3.59, 25.88], [-1.68, 7.16, 27.59], [-3.38, 5.98, 27.65], [-3.29, 4.8, 29.39], [-5.08, 3.68, 29.23], [-5.07, 6.9, 7.65], [-0.0, 1.12, 7.13], [-0.0, 4.78, 8.95], [1.69, 3.61, 8.97], [-5.07, 7.16, 10.67], [0.0, 1.19, 10.66], [0.0, 0.0, 12.35], [1.69, 3.59, 12.35], [1.69, 2.39, 14.04], [0.0, 1.2, 14.04], [0.0, 0.0, 15.73], [1.69, 3.59, 15.73], [-5.07, 7.17, 17.42], [0.0, 1.2, 17.42], [0.0, 4.78, 19.11], [1.69, 3.59, 19.11], [1.69, 2.39, 20.8], [0.0, 1.2, 20.8], [0.0, 0.0, 22.49], [1.69, 3.59, 22.49], [-5.07, 7.17, 24.18], [0.0, 1.2, 24.18], [-3.38, 9.55, 25.83], [1.69, 3.58, 25.88], [-5.1, 7.15, 27.56], [-0.02, 1.18, 27.51], [-3.43, 9.46, 29.03], [1.7, 3.59, 29.37], [-1.69, 2.12, 7.65], [-0.0, 5.9, 7.13], [-3.38, 4.78, 8.95], [-1.69, 3.61, 8.97], [-1.69, 2.38, 10.67], [0.0, 5.97, 10.66], [0.0, 4.78, 12.35], [-1.69, 3.59, 12.35], [-1.69, 2.39, 14.04], [0.0, 5.98, 14.04], [0.0, 4.78, 15.73], [-1.69, 3.59, 15.73], [-1.69, 2.39, 17.42], [0.0, 5.98, 17.42], [-3.38, 4.78, 19.11], [-1.69, 3.59, 19.11], [-1.69, 2.39, 20.8], [0.0, 5.98, 20.8], [0.0, 4.78, 22.49], [-1.69, 3.59, 22.49], [-1.69, 2.39, 24.18], [0.0, 5.98, 24.18], [-0.01, 4.76, 25.83], [-1.7, 3.58, 25.87], [-1.7, 2.36, 27.53], [-0.01, 5.96, 27.52], [-0.01, 4.47, 28.84], [-1.69, 3.41, 29.34], [-2.65, 3.31, 56.92], [0.26, 3.48, 56.71], [1.53, 5.3, 56.71], [-3.67, 7.62, 56.69], [-0.42, 5.32, 54.45], [0.19, 1.31, 54.53], [-3.52, 5.31, 54.63], [-4.82, 3.47, 54.63], [-3.52, 7.53, 52.38], [0.27, 3.43, 52.2], [1.56, 5.33, 52.2], [-2.95, 3.53, 52.03], [0.43, 1.14, 50.04], [-3.11, 5.82, 49.88], [-1.82, 7.73, 49.88], [-0.14, 5.14, 49.7], [-3.78, 7.67, 47.55], [-3.18, 3.68, 47.55], [-0.16, 2.93, 47.55], [-1.41, 1.05, 47.55], [-0.14, 5.13, 45.4], [-3.11, 5.82, 45.22], [-1.82, 7.72, 45.23], [0.43, 1.14, 45.06], [-2.95, 3.53, 43.07], [0.27, 3.43, 42.9], [1.56, 5.34, 42.9], [-3.52, 7.53, 42.73], [-0.4, 5.28, 40.58], [0.2, 1.29, 40.58], [-3.54, 5.32, 40.58], [-4.79, 3.44, 40.58], [-3.52, 7.53, 38.43], [0.27, 3.43, 38.25], [1.56, 5.33, 38.25], [-2.95, 3.53, 38.08], [0.43, 1.14, 36.09], [-3.11, 5.82, 35.93], [-1.82, 7.73, 35.93], [-0.15, 5.15, 35.79], [-3.82, 7.71, 33.61], [-3.15, 3.65, 33.6], [-0.15, 2.94, 33.71], [-1.4, 1.08, 33.65], [-0.07, 5.12, 31.52], [-3.15, 5.67, 31.23], [-1.82, 7.48, 31.34], [0.53, 1.3, 31.24]], "largest_force_eV_per_A": 0.07}, "notes_on_the_results": {"warnings": ["The slab of SrP carries a field, by which its levels are put 0.21 eV lower at the interface than in its middle. The values are less sure for that.", "Alone, the slab of SrP has states deep in its gap, as a face that isn't fully reconstructed does. Its bare levels, the dipole and the work may therefore be far from a real surface's, and so may the line-up where the crystals hardly bond.", "The joined cell has next to no gap in r²SCAN, so the offsets depend on how the states there are filled."]}, "run_times": ["structure search with the learned potential PET-MAD and D3 (132 atoms): 210 s on 16 vCPUs (AMD EPYC).", "r²SCAN+rVV10 potentials and edges of a bulk crystal in our DFT code, 2 runs (2 to 12 atoms): 4 to 7 s each on 16 vCPUs (AMD EPYC).", "HSE06 band edges of a bulk crystal in our DFT code, 2 runs (2 to 12 atoms): 8 to 15 s each on 16 vCPUs (AMD EPYC, Intel Xeon).", "r²SCAN+rVV10 relaxation of a slab in our DFT code, 3 runs (48 to 132 atoms): 36 to 380 s each on 16 vCPUs (AMD EPYC).", "r²SCAN+rVV10 single point of a slab in our DFT code, 3 runs (48 to 132 atoms): 68 to 281 s each on 16 vCPUs (AMD EPYC)."]}